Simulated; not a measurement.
{"formula": "Ti2V2Al", "space_group": "I4/mmm", "property": "plasma frequency and Fermi velocity", "method": {"name": "r²SCAN", "program": "The DFT code and BoltzTraP2 26.3.1", "known_error": "In our tests on 28 metals, its plasma frequencies missed the measured ones by 13% in the median and were mostly too high, most of all in the magnets Fe and FeSn, at 1.7 and 2.6 times the measured."}, "notes": ["BoltzTraP2 interpolated the bands from 616 irreducible k-points. The sums over the Fermi surface are at 300 K, without spin–orbit coupling, averaged over magnetic domains. The plasma frequency is Drude's, unscreened. All electrons are taken to have one mean free path λ, which isn't calculated. Correlations that make electrons heavier are left out.", "These are the figures of the magnetic order that is given, and can change much with that order.", "The remaining notes are on the crystal's structure and ground state.", "r²SCAN can give a metal moments that are too large, or that the real one lacks, and can choose the wrong order."], "caution": "The crystal's structure or ground state is in some doubt; see the notes after the results.", "structure": {"cell": {"a": 3.144, "c": 15.578}, "sites": [["Ti", "4e", 0, 0, 0.3928], ["V", "4e", 0, 0, 0.2052], ["Al", "2a", 0, 0, 0]], "relaxed_in": "r²SCAN", "starting_structure": "a guess, made by putting other elements into another crystal's structure, and relaxing or resizing it with learned potentials"}, "values": {"plasma_frequency_eV": 3.18, "rms_fermi_velocity_1e5_m_per_s": 2.73, "resistivity_times_mean_free_path_1e-16_ohm_m2": 14.1, "lowest_plasma_frequency_eV": 1.85, "highest_plasma_frequency_eV": 3.67, "resistivity_times_mean_free_path_along_best_axis_1e-16_ohm_m2": 10.7, "resistivity_times_mean_free_path_along_worst_axis_1e-16_ohm_m2": 37.6}, "ground_state": {"method": "r²SCAN", "program": "dft", "energy_above_hull_meV_per_atom": 40, "magnetic_order": "antiferromagnetic"}, "notes_on_the_results": {"notes": ["The plasma frequency is 3.67 eV in the ab plane and 1.85 along c, with a root mean square of 3.18. On their own k-mesh, these sums have 0.80 states per eV and atom at the Fermi level.", "The resistivity times λ is 10.7 × 10⁻¹⁶ Ω m² in the ab plane and 37.6 along c, with a harmonic mean of 14.1.", "The remaining notes are on the crystal's structure and ground state.", "In its magnetic order, a distortion strains the crystal by up to 1.0%, which is averaged out in the structure that is given."]}, "run_times": {"this_property": ["r²SCAN single point with band energies, 5 runs (10 atoms, 576 k-points, spin-polarised): from 17 s (bands at 112 k-points) to 36 s (bands at 616 k-points) on 16 vCPUs (AMD EPYC), summing to 2.4 min.", "BoltzTraP2, band interpolation and Boltzmann transport, 3 runs (10 atoms, 14 bands): from 4 s (112 irreducible k-points) to 6 s (616 irreducible k-points) on 4 vCPUs (AMD EPYC), summing to 15 s.", "Together these used 39 vCPU-minutes."]}}